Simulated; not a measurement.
{"series": "Selective deposition: each precursor on a layer of Hthd [2,2,6,6-tetramethyl-3,5-heptanedione (enol)] on bare W(110)", "what_changes": "the precursor", "about": "These values are gathered from the members' own records, and the series may have further members that aren't given here. A pair of members is compared in the methods that have both. The methods disagree on it if two put it in opposite orders, each by more than any stated margin, and it's otherwise too close to tell if one is within that margin. Signs are counted likewise. A percentage is null where the mean size is within the margin. Agreement between methods doesn't show that they're right.", "quantities": [{"quantity": "the whole precursor's adsorption energy on the full layer, in eV", "methods_and_checks": ["Plane-wave PAW DFT on slabs in the DFT code. Learned potentials proposed the structures, r²SCAN+rVV10 converged them, and any other method is a single point on those. Energies have no zero-point terms. Each member has the fastest of its searched reactions, by transition-state theory at 250 °C and 10 Pa, so the sort can change along the series. A product can fall back until its by-product leaves, or until a further step uses it up, which is assumed to take a second. An H atom that splits off an arriving molecule on a metal is assumed not to return. The layer is one packing in a small periodic cell, on an ideal slab, and a missing molecule repeats in every cell. A real layer has a range of gaps, and boundaries and dirt, and can spread aside to make room. A co-reactant can also change it, as by hydrolysing a silane's remaining ligands. So these numbers don't say whether a real film grows. No barrier in a layer has been checked against a measurement. Forty cases on layers were searched again, from another seed and with twice the effort. In r²SCAN+rVV10, 76 bound states moved by 0.06 eV on average (5% of the binding), and three were lower by 0.2 to 0.9 eV. 126 reactions' tops moved by 0.15 eV (13% of their mean distance from the gas's level): 12 were lower by 0.2 to 1.3 eV, and 14 higher by 0.2 to 1.0. So the fastest rate at 250 °C moved over a hundredfold on 17 of 75 faces. Both searches share their potentials and their rules for sites, and can miss the same path. These are calculated steps on ideal slabs, and no forecast of whether or where a film grows, even where the methods agree. A rule that we built on such steps called 22 of 50 published cases of selective deposition rightly (44%), where always saying “no selectivity” gets 25."], "members": [{"member": "Hf(NMe₂)₄ [tetrakis(dimethylamido)hafnium]", "r²SCAN+rVV10": -0.93, "rev-vdW-DF2": -0.72, "optB88-vdW": -1.08}, {"member": "HfCl₄ [hafnium tetrachloride]", "note": "It binds more strongly beyond a barrier to its entry.", "rev-vdW-DF2": -0.46, "optB88-vdW": -0.67}, {"member": "HfCp(NMe₂)₃ [(cyclopentadienyl)tris(dimethylamido)hafnium]", "r²SCAN+rVV10": -0.78, "rev-vdW-DF2": -0.6, "optB88-vdW": -0.93}, {"member": "MoCl₅ [molybdenum pentachloride]", "r²SCAN+rVV10": -3.31, "rev-vdW-DF2": -2.38, "optB88-vdW": -2.56}]}, {"quantity": "the energy of the fastest reaction's top on the full layer, from the reactants, in eV", "methods_and_checks": ["Plane-wave PAW DFT on slabs in the DFT code. Learned potentials proposed the structures, r²SCAN+rVV10 converged them, and any other method is a single point on those. Energies have no zero-point terms. Each member has the fastest of its searched reactions, by transition-state theory at 250 °C and 10 Pa, so the sort can change along the series. A product can fall back until its by-product leaves, or until a further step uses it up, which is assumed to take a second. An H atom that splits off an arriving molecule on a metal is assumed not to return. The layer is one packing in a small periodic cell, on an ideal slab, and a missing molecule repeats in every cell. A real layer has a range of gaps, and boundaries and dirt, and can spread aside to make room. A co-reactant can also change it, as by hydrolysing a silane's remaining ligands. So these numbers don't say whether a real film grows. No barrier in a layer has been checked against a measurement. Forty cases on layers were searched again, from another seed and with twice the effort. In r²SCAN+rVV10, 76 bound states moved by 0.06 eV on average (5% of the binding), and three were lower by 0.2 to 0.9 eV. 126 reactions' tops moved by 0.15 eV (13% of their mean distance from the gas's level): 12 were lower by 0.2 to 1.3 eV, and 14 higher by 0.2 to 1.0. So the fastest rate at 250 °C moved over a hundredfold on 17 of 75 faces. Both searches share their potentials and their rules for sites, and can miss the same path. These are calculated steps on ideal slabs, and no forecast of whether or where a film grows, even where the methods agree. A rule that we built on such steps called 22 of 50 published cases of selective deposition rightly (44%), where always saying “no selectivity” gets 25."], "members": [{"member": "Hf(NMe₂)₄ [tetrakis(dimethylamido)hafnium]", "note": "Hf(NMe₂)₄ → C₈H₂₃HfN₄* + H*, by C–H scission, where the product has changes beyond this equation (1 more C–H bond parted). Somewhere on its path other bonds changed too, or an inhibitor was pushed up.", "r²SCAN+rVV10": 0.21, "rev-vdW-DF2": 0.35, "optB88-vdW": 0.06}, {"member": "HfCl₄ [hafnium tetrachloride]", "note": "HfCl₄ → HfCl₃* + Cl*. Its top is a constrained structure, and no saddle.", "r²SCAN+rVV10": 0.14, "rev-vdW-DF2": 0.35, "optB88-vdW": 0.16}, {"member": "HfCp(NMe₂)₃ [(cyclopentadienyl)tris(dimethylamido)hafnium]", "note": "HfCp(NMe₂)₃ → C₁₁H₂₂HfN₃* + H*, by C–H scission. Its product has a HfC₁₁H₂₂N₃ with no bond to the face or the layer. Whether that would stay wasn't calculated.", "r²SCAN+rVV10": 0.33, "rev-vdW-DF2": 0.48, "optB88-vdW": 0.18}, {"member": "MoCl₅ [molybdenum pentachloride]", "note": "MoCl₅ → its products* (Mo–Cl parted). It's taken to have no barrier, which DFT didn't test."}]}, {"quantity": "the whole precursor's adsorption energy on the layer with one molecule missing, in eV", "methods_and_checks": ["Plane-wave PAW DFT on slabs in the DFT code. Learned potentials proposed the structures, r²SCAN+rVV10 converged them, and any other method is a single point on those. Energies have no zero-point terms. Each member has the fastest of its searched reactions, by transition-state theory at 250 °C and 10 Pa, so the sort can change along the series. A product can fall back until its by-product leaves, or until a further step uses it up, which is assumed to take a second. An H atom that splits off an arriving molecule on a metal is assumed not to return. The layer is one packing in a small periodic cell, on an ideal slab, and a missing molecule repeats in every cell. A real layer has a range of gaps, and boundaries and dirt, and can spread aside to make room. A co-reactant can also change it, as by hydrolysing a silane's remaining ligands. So these numbers don't say whether a real film grows. No barrier in a layer has been checked against a measurement. Forty cases on layers were searched again, from another seed and with twice the effort. In r²SCAN+rVV10, 76 bound states moved by 0.06 eV on average (5% of the binding), and three were lower by 0.2 to 0.9 eV. 126 reactions' tops moved by 0.15 eV (13% of their mean distance from the gas's level): 12 were lower by 0.2 to 1.3 eV, and 14 higher by 0.2 to 1.0. So the fastest rate at 250 °C moved over a hundredfold on 17 of 75 faces. Both searches share their potentials and their rules for sites, and can miss the same path. These are calculated steps on ideal slabs, and no forecast of whether or where a film grows, even where the methods agree. A rule that we built on such steps called 22 of 50 published cases of selective deposition rightly (44%), where always saying “no selectivity” gets 25."], "members": [{"member": "Hf(NMe₂)₄ [tetrakis(dimethylamido)hafnium]", "r²SCAN+rVV10": -3.34, "rev-vdW-DF2": -2.72, "optB88-vdW": -2.79}, {"member": "HfCl₄ [hafnium tetrachloride]", "r²SCAN+rVV10": -3.28, "rev-vdW-DF2": -2.91, "optB88-vdW": -2.95}, {"member": "HfCp(NMe₂)₃ [(cyclopentadienyl)tris(dimethylamido)hafnium]", "r²SCAN+rVV10": -2.82, "rev-vdW-DF2": -2.23, "optB88-vdW": -2.28}, {"member": "MoCl₅ [molybdenum pentachloride]", "note": "No sound bound state of the whole precursor was found, but a pose reacted as DFT relaxed it."}]}, {"quantity": "the energy of the fastest reaction's top on the layer with one molecule missing, from the reactants, in eV", "methods_and_checks": ["Plane-wave PAW DFT on slabs in the DFT code. Learned potentials proposed the structures, r²SCAN+rVV10 converged them, and any other method is a single point on those. Energies have no zero-point terms. Each member has the fastest of its searched reactions, by transition-state theory at 250 °C and 10 Pa, so the sort can change along the series. A product can fall back until its by-product leaves, or until a further step uses it up, which is assumed to take a second. An H atom that splits off an arriving molecule on a metal is assumed not to return. The layer is one packing in a small periodic cell, on an ideal slab, and a missing molecule repeats in every cell. A real layer has a range of gaps, and boundaries and dirt, and can spread aside to make room. A co-reactant can also change it, as by hydrolysing a silane's remaining ligands. So these numbers don't say whether a real film grows. No barrier in a layer has been checked against a measurement. Forty cases on layers were searched again, from another seed and with twice the effort. In r²SCAN+rVV10, 76 bound states moved by 0.06 eV on average (5% of the binding), and three were lower by 0.2 to 0.9 eV. 126 reactions' tops moved by 0.15 eV (13% of their mean distance from the gas's level): 12 were lower by 0.2 to 1.3 eV, and 14 higher by 0.2 to 1.0. So the fastest rate at 250 °C moved over a hundredfold on 17 of 75 faces. Both searches share their potentials and their rules for sites, and can miss the same path. These are calculated steps on ideal slabs, and no forecast of whether or where a film grows, even where the methods agree. A rule that we built on such steps called 22 of 50 published cases of selective deposition rightly (44%), where always saying “no selectivity” gets 25."], "members": [{"member": "Hf(NMe₂)₄ [tetrakis(dimethylamido)hafnium]", "note": "Hf(NMe₂)₄ → C₈H₂₃HfN₄* + H*, by C–H scission.", "r²SCAN+rVV10": -2.93, "rev-vdW-DF2": -2.34, "optB88-vdW": -2.35}, {"member": "HfCl₄ [hafnium tetrachloride]", "note": "HfCl₄ → HfCl₃* + Cl*.", "r²SCAN+rVV10": -3.04, "rev-vdW-DF2": -2.68, "optB88-vdW": -2.71}, {"member": "HfCp(NMe₂)₃ [(cyclopentadienyl)tris(dimethylamido)hafnium]", "note": "HfCp(NMe₂)₃ → C₁₁H₂₂HfN₃* + H*, by C–H scission.", "r²SCAN+rVV10": -2.35, "rev-vdW-DF2": -1.82, "optB88-vdW": -1.81}, {"member": "MoCl₅ [molybdenum pentachloride]", "note": "MoCl₅ → MoCl₄* + Cl*, where the product has changes beyond this equation (2 more Cl parted from the Mo). Somewhere on its path other bonds changed too, or an inhibitor was pushed up.", "r²SCAN+rVV10": -6.91, "rev-vdW-DF2": -6.36, "optB88-vdW": -6.31}]}]}